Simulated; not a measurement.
{"formula": "Ba2YHO3", "space_group": "P4/nmm", "property": "Bader charges", "method": {"name": "r²SCAN, with Bader's analysis of the density", "program": "our DFT code", "known_error": "In our tests on over 100 crystals, our DFT code's and VASP's mean charges of an element differed by 0.01 e in the median, and by about 0.3 e at most, in perchlorates, where our DFT code's match a calculation with all the electrons."}, "notes": ["A Bader charge is not an oxidation state: in a salt it's usually smaller, and in an alloy it also counts how the atoms share the space.", "Our own script averages the atoms' charges, and gives any maximum of the density on a bond between two like atoms of a non-metal or metalloid to those atoms.", "The remaining notes are on the crystal's structure and ground state.", "The gap in r²SCAN is typically 20 to 30% too narrow, by our tests."], "structure": {"origin_choice": 2, "cell": {"a": 4.371, "c": 13.874}, "sites": [["Ba", "2c", 0.25, 0.25, 0.1004], ["Ba", "2c", 0.25, 0.25, 0.375], ["Y", "2c", 0.25, 0.25, 0.7638], ["O", "2c", 0.25, 0.25, 0.9204], ["O", "4f", 0.75, 0.25, 0.2599], ["H", "2c", 0.25, 0.25, 0.5781]], "relaxed_in": "r²SCAN", "starting_structure": "a guess, made by putting other elements into another crystal's structure, and relaxing or resizing it with learned potentials"}, "values": {"mean_charges_e": {"Ba": 1.51, "Y": 2.12, "O": -1.46, "H": -0.75}, "mean_basin_volumes_Å3": {"Ba": 26.9, "Y": 12.4, "O": 16.4, "H": 17.2}}, "ground_state": {"method": "r²SCAN", "program": "our DFT code", "energy_above_hull_meV_per_atom": 0, "magnetic_order": "none"}, "run_times": {"this_property": ["Our DFT code, r²SCAN single point with Bader charges (14 atoms, 144 k-points): 18 s on 4 vCPUs (AMD EPYC)."]}}